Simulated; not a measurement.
{"series": "Selective deposition: Hf(NMe₂)₄ [tetrakis(dimethylamido)hafnium] on a layer of BuSH [butanethiol] on each surface", "what_changes": "the surface", "about": "These values are gathered from the members' own records, and the series may have further members that aren't given here. A pair of members is compared in the methods that have both. The methods disagree on it if two put it in opposite orders, each by more than any stated margin, and it's otherwise too close to tell if one is within that margin. Signs are counted likewise. A percentage is null where the mean size is within the margin. Agreement between methods doesn't show that they're right.", "quantities": [{"quantity": "the whole precursor's adsorption energy on the full layer, in eV", "methods_and_checks": ["Plane-wave PAW DFT on slabs in the DFT code. Learned potentials proposed the structures, r²SCAN+rVV10 converged them, and any other method is a single point on those. Energies have no zero-point terms. Each member has the fastest of its searched reactions, by transition-state theory at 250 °C and 10 Pa, so the sort can change along the series. A product can fall back until its by-product leaves, or until a further step uses it up, which is assumed to take a second. An H atom that splits off an arriving molecule on a metal is assumed not to return. The layer is one packing in a small periodic cell, on an ideal slab, and a missing molecule repeats in every cell. A real layer has a range of gaps, and boundaries and dirt, and can spread aside to make room. A co-reactant can also change it, as by hydrolysing a silane's remaining ligands. So these numbers don't say whether a real film grows. No barrier in a layer has been checked against a measurement. Forty cases on layers were searched again, from another seed and with twice the effort. In r²SCAN+rVV10, 76 bound states moved by 0.06 eV on average (5% of the binding), and three were lower by 0.2 to 0.9 eV. 126 reactions' tops moved by 0.15 eV (13% of their mean distance from the gas's level): 12 were lower by 0.2 to 1.3 eV, and 14 higher by 0.2 to 1.0. So the fastest rate at 250 °C moved over a hundredfold on 17 of 75 faces. Both searches share their potentials and their rules for sites, and can miss the same path. These are calculated steps on ideal slabs, and no forecast of whether or where a film grows, even where the methods agree. A rule that we built on such steps called 22 of 50 published cases of selective deposition rightly (44%), where always saying “no selectivity” gets 25."], "members": [{"member": "Mo(110), with half a layer of O in threefold hollows (2×1)", "r²SCAN+rVV10": -0.72, "rev-vdW-DF2": -0.6, "optB88-vdW": -0.94}, {"member": "Ru(0001), with a quarter layer of O in hcp hollows (2×2)", "r²SCAN+rVV10": -0.63, "rev-vdW-DF2": -0.53, "optB88-vdW": -0.82}, {"member": "Si(100)-(2×1), with one NH₂ and one H on each dimer, and every NH₂ on the same side of the row", "r²SCAN+rVV10": -0.66, "rev-vdW-DF2": -0.6, "optB88-vdW": -0.92, "HSE06-D3(BJ)": -0.69, "ωB97M-V": -0.75}, {"member": "W(110), with half a layer of O in threefold hollows (2×1)", "r²SCAN+rVV10": -0.65, "rev-vdW-DF2": -0.51, "optB88-vdW": -0.83}, {"member": "amorphous HfO₂ with 6.7 F per nm²", "r²SCAN+rVV10": -0.91, "rev-vdW-DF2": -0.78, "optB88-vdW": -1.18, "HSE06-D3(BJ)": -0.92, "ωB97M-V": -1.07}, {"member": "amorphous InGaZnO₄ with 6.9 OH per nm²", "r²SCAN+rVV10": -0.72, "rev-vdW-DF2": -0.66, "optB88-vdW": -1.03, "HSE06-D3(BJ)": -0.73}, {"member": "amorphous MoO₃ with 4.1 OH per nm² (a model of molybdenum's native oxide)", "r²SCAN+rVV10": -0.95, "rev-vdW-DF2": -0.83, "HSE06-D3(BJ)": -0.89}, {"member": "amorphous Ta₂O₅ with 4.7 OH per nm²", "r²SCAN+rVV10": -1.56, "rev-vdW-DF2": -1.19, "optB88-vdW": -1.68, "HSE06-D3(BJ)": -1.52, "ωB97M-V": -1.86}, {"member": "bare C54-TiSi₂(001)", "r²SCAN+rVV10": -0.59, "rev-vdW-DF2": -0.47, "optB88-vdW": -0.78}, {"member": "bare CoSi₂(111), ending in a Si–Co–Si trilayer", "r²SCAN+rVV10": -0.85, "rev-vdW-DF2": -0.73, "optB88-vdW": -1.12}, {"member": "bare NiSi(010), in the setting Pnma, whose b is the shortest axis", "r²SCAN+rVV10": -0.77, "rev-vdW-DF2": -0.68, "optB88-vdW": -1.04}, {"member": "bare Pt(111)", "r²SCAN+rVV10": -0.62, "rev-vdW-DF2": -0.52, "optB88-vdW": -0.82}, {"member": "bare Ru(0001)", "r²SCAN+rVV10": -0.58, "rev-vdW-DF2": -0.49, "optB88-vdW": -0.75}, {"member": "bare Ta(110)", "r²SCAN+rVV10": -0.65, "rev-vdW-DF2": -0.52, "optB88-vdW": -0.81}, {"member": "bare TiN(100)", "r²SCAN+rVV10": -0.55, "rev-vdW-DF2": -0.48, "optB88-vdW": -0.74}, {"member": "bare amorphous HfO₂", "r²SCAN+rVV10": -3.26, "rev-vdW-DF2": -2.65, "optB88-vdW": -3.09, "HSE06-D3(BJ)": -3.34, "ωB97M-V": -3.61}, {"member": "bare cubic TaN(100), distorted", "note": "Our TaN(100) has only three planes, which may be too few. ", "r²SCAN+rVV10": -0.54, "rev-vdW-DF2": -0.46, "optB88-vdW": -0.72}, {"member": "dried amorphous SiO₂, with strained, exposed Si and 1.4 free OH per nm²", "rev-vdW-DF2": -1.82, "optB88-vdW": -2.19, "ωB97M-V": -2.26}, {"member": "hydroxylated monoclinic HfO₂(-111), with 2.3 terminal OH and 2.3 bridging OH per nm²", "r²SCAN+rVV10": -0.77, "rev-vdW-DF2": -0.66, "optB88-vdW": -1.02, "HSE06-D3(BJ)": -0.8, "ωB97M-V": -0.91}, {"member": "hydroxylated monoclinic ZrO₂(-111), with 4.5 bridging OH per nm²", "r²SCAN+rVV10": -1.01, "rev-vdW-DF2": -0.88, "HSE06-D3(BJ)": -1.11, "ωB97M-V": -1.17}]}, {"quantity": "the energy of the fastest reaction's top on the full layer, from the reactants, in eV"}, {"quantity": "the whole precursor's adsorption energy on the layer with one molecule missing, in eV", "methods_and_checks": ["Plane-wave PAW DFT on slabs in the DFT code. Learned potentials proposed the structures, r²SCAN+rVV10 converged them, and any other method is a single point on those. Energies have no zero-point terms. Each member has the fastest of its searched reactions, by transition-state theory at 250 °C and 10 Pa, so the sort can change along the series. A product can fall back until its by-product leaves, or until a further step uses it up, which is assumed to take a second. An H atom that splits off an arriving molecule on a metal is assumed not to return. The layer is one packing in a small periodic cell, on an ideal slab, and a missing molecule repeats in every cell. A real layer has a range of gaps, and boundaries and dirt, and can spread aside to make room. A co-reactant can also change it, as by hydrolysing a silane's remaining ligands. So these numbers don't say whether a real film grows. No barrier in a layer has been checked against a measurement. Forty cases on layers were searched again, from another seed and with twice the effort. In r²SCAN+rVV10, 76 bound states moved by 0.06 eV on average (5% of the binding), and three were lower by 0.2 to 0.9 eV. 126 reactions' tops moved by 0.15 eV (13% of their mean distance from the gas's level): 12 were lower by 0.2 to 1.3 eV, and 14 higher by 0.2 to 1.0. So the fastest rate at 250 °C moved over a hundredfold on 17 of 75 faces. Both searches share their potentials and their rules for sites, and can miss the same path. These are calculated steps on ideal slabs, and no forecast of whether or where a film grows, even where the methods agree. A rule that we built on such steps called 22 of 50 published cases of selective deposition rightly (44%), where always saying “no selectivity” gets 25."], "members": [{"member": "Mo(110), with half a layer of O in threefold hollows (2×1)", "r²SCAN+rVV10": -0.72, "rev-vdW-DF2": -0.61, "optB88-vdW": -0.94}, {"member": "Ru(0001), with a quarter layer of O in hcp hollows (2×2)", "r²SCAN+rVV10": -0.59, "rev-vdW-DF2": -0.47, "optB88-vdW": -0.77}, {"member": "Si(100)-(2×1), with one NH₂ and one H on each dimer, and every NH₂ on the same side of the row", "r²SCAN+rVV10": -0.85, "rev-vdW-DF2": -0.76, "optB88-vdW": -1.16, "HSE06-D3(BJ)": -0.87}, {"member": "W(110), with half a layer of O in threefold hollows (2×1)", "r²SCAN+rVV10": -0.66, "rev-vdW-DF2": -0.53, "optB88-vdW": -0.84}, {"member": "amorphous HfO₂ with 6.7 F per nm²", "r²SCAN+rVV10": -0.82, "rev-vdW-DF2": -0.69, "optB88-vdW": -1.08, "HSE06-D3(BJ)": -0.87, "ωB97M-V": -0.92}, {"member": "amorphous InGaZnO₄ with 6.9 OH per nm²", "r²SCAN+rVV10": -0.66, "rev-vdW-DF2": -0.49, "optB88-vdW": -0.9, "HSE06-D3(BJ)": -0.63}, {"member": "amorphous MoO₃ with 4.1 OH per nm² (a model of molybdenum's native oxide)", "r²SCAN+rVV10": -0.98, "rev-vdW-DF2": -0.87, "optB88-vdW": -1.34, "HSE06-D3(BJ)": -0.78}, {"member": "amorphous Ta₂O₅ with 4.7 OH per nm²", "r²SCAN+rVV10": -1.63, "rev-vdW-DF2": -1.31, "optB88-vdW": -1.79, "HSE06-D3(BJ)": -1.65, "ωB97M-V": -1.9}, {"member": "bare C54-TiSi₂(001)", "r²SCAN+rVV10": -0.69, "rev-vdW-DF2": -0.57, "optB88-vdW": -0.91}, {"member": "bare CoSi₂(111), ending in a Si–Co–Si trilayer", "r²SCAN+rVV10": -1.07, "rev-vdW-DF2": -0.99, "optB88-vdW": -1.39}, {"member": "bare NiSi(010), in the setting Pnma, whose b is the shortest axis", "r²SCAN+rVV10": -0.65, "rev-vdW-DF2": -0.57, "optB88-vdW": -0.87}, {"member": "bare Pt(111)", "r²SCAN+rVV10": -0.76, "rev-vdW-DF2": -0.69, "optB88-vdW": -1.17}, {"member": "bare Ru(0001)", "r²SCAN+rVV10": -0.66, "rev-vdW-DF2": -0.6, "optB88-vdW": -0.93}, {"member": "bare Ta(110)", "r²SCAN+rVV10": -0.65, "rev-vdW-DF2": -0.57, "optB88-vdW": -0.88}, {"member": "bare TiN(100)", "r²SCAN+rVV10": -0.63, "rev-vdW-DF2": -0.54, "optB88-vdW": -0.84}, {"member": "bare cubic TaN(100), distorted", "note": "Our TaN(100) has only three planes, which may be too few. ", "r²SCAN+rVV10": -0.78, "rev-vdW-DF2": -0.67, "optB88-vdW": -1.02}, {"member": "hydroxylated monoclinic HfO₂(-111), with 2.3 terminal OH and 2.3 bridging OH per nm²", "r²SCAN+rVV10": -1.13, "rev-vdW-DF2": -1.0, "optB88-vdW": -1.45, "HSE06-D3(BJ)": -1.22, "ωB97M-V": -1.26}, {"member": "hydroxylated monoclinic ZrO₂(-111), with 4.5 bridging OH per nm²", "r²SCAN+rVV10": -1.51, "rev-vdW-DF2": -1.08, "optB88-vdW": -1.53, "HSE06-D3(BJ)": -1.62, "ωB97M-V": -1.8}]}, {"quantity": "the energy of the fastest reaction's top on the layer with one molecule missing, from the reactants, in eV"}]}